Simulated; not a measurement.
{"formula": "Zr4RhPd3", "space_group": "Pm", "property": "Bader charges", "method": {"name": "r²SCAN, with Bader's analysis of the density", "program": "our DFT code", "known_error": "In our tests on over 100 crystals, our DFT code's and VASP's mean charges of an element differed by 0.01 e in the median, and by about 0.3 e at most, in perchlorates, where our DFT code's match a calculation with all the electrons."}, "notes": ["A Bader charge is not an oxidation state: in a salt it's usually smaller, and in an alloy it also counts how the atoms share the space.", "Our own script averages the atoms' charges, and gives any maximum of the density on a bond between two like atoms of a non-metal or metalloid to those atoms.", "Electrons between the atoms, as in an electride, count as an atom's unless the density has a maximum there."], "structure": {"cell": {"a": 5.443, "b": 4.403, "c": 6.267, "beta": 90.54}, "sites": [["Zr", "1a", 0, 0, 0], ["Zr", "1a", 0.2269, 0, 0.5023], ["Zr", "1b", 0.5109, 0.5, 0.1432], ["Zr", "1b", 0.7116, 0.5, 0.6563], ["Rh", "1a", 0.5252, 0, 0.8722], ["Pd", "1a", 0.7101, 0, 0.3739], ["Pd", "1b", 0.0221, 0.5, 0.2853], ["Pd", "1b", 0.2011, 0.5, 0.7785]], "relaxed_in": "r²SCAN", "starting_structure": "a guess, made by putting other elements into another crystal's structure, and relaxing or resizing it with learned potentials"}, "values": {"mean_charges_e": {"Zr": 1.59, "Rh": -1.74, "Pd": -1.54}, "mean_basin_volumes_Å3": {"Zr": 14.6, "Rh": 23.5, "Pd": 22.8}}, "ground_state": {"method": "r²SCAN", "program": "our DFT code", "energy_above_hull_meV_per_atom": 1, "magnetic_order": "none"}, "run_times": {"this_property": ["Our DFT code, r²SCAN single point with Bader charges (8 atoms, 560 k-points): 19 s on 16 vCPUs (AMD EPYC)."]}}